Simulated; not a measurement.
{"material": "F-43m AlAs(110) on Pnma SrZrO₃(001)", "family": "junctions of semiconductors and insulators", "design": {"substrate": "SrZrO3", "film": "AlAs", "fit": 1}, "method": "One abrupt interface between two stoichiometric slabs in vacuum, at 0 K, with the film strained to the substrate. Indices are on the axes of each space group's standard setting. Each crystal was relaxed beforehand in r²SCAN+rVV10 in VASP. The learned potential PET-MAD ranked its faces and endings, and with D3 chose the arrangement, and but for magnetic metals and some other magnets set the film's thinning and inner displacements and each slab's far face, which DFT holds as they are. r²SCAN+rVV10 in our DFT code (PAW, 480 eV, dipole correction) relaxed up to 6 Å on each side of the interface, and the same atoms of each slab alone, for up to three pairs of endings. The values are those of the pair with the highest work of separation less the cost of its two cuts, which is the potential's less what the bare slabs gain in DFT. Band edges are those of the unstrained bulk crystals in HSE06, plus any spin–orbit shift from r²SCAN in VASP, lined up by the atoms' potentials in each slab's middle, and followed to the interface along any field there.", "check_against_measurements": {"summary": "The valence offsets were compared with published measurements on 103 pairs, whatever face was measured, and the conduction offsets on 40, many of them derived from measured gaps. They were 0.91 and 0.93 eV off (root mean square). Half of the valence offsets were within 0.38 eV, but 19 missed by over 1 eV, and the worst by 3.9 eV. Sorted afterwards, those with a face that is said to be made neutral by a partly filled plane, or with a warning of a field, did no better than predicting no change, and those with a gap of over 6 eV were about 1.2 eV off. The work and the dipole are unchecked. About a fifth of the library was added after this comparison: most of its magnets, ordered alloys and semimetals, every crystal of over 24 atoms, and those with Pr, Nd or a noble gas.", "properties": {"valence offset": {"bar": "missed, with a mean error in a change of 0.92 eV, against a bar of 0.35 and 1.76 for predicting no change", "least_change_taken_as_resolved": "0.95 eV"}, "conduction offset": {"bar": "missed, with a mean error in a change of 0.70 eV, against a bar of 0.35 and 1.42 for predicting no change", "least_change_taken_as_resolved": "0.95 eV"}}}, "known_limit": "Our DFT code often warns that a k-mesh, which is shifted off Γ, lacks the crystal's symmetry. For 107 bulk crystals with that warning, the HSE06 gaps were within 0.1 eV of VASP's. Its effect on the slabs is untested.", "warnings": ["Nothing tests how far the two crystals would react in time, or whether this interface could be grown. Other faces, endings or oxygen contents can give very different values."], "substrate": {"formula": "SrZrO3", "space_group": "Pnma", "lattice_lengths_A": [5.826, 8.203, 5.782], "face": "(001)", "cells_in_the_ending": 1, "outer_planes_before_relaxing": "O₂, O at 0.8 Å, Sr₂Zr₂ at 1.2 Å, O at 1.6 Å", "on_the_relaxed_bare_face": "each element's outermost atom lies at a depth of 0.0 Å for O, 0.7 Å for Sr and 0.9 Å for Zr", "hse06_gap_eV": 5.3, "r2scan_rvv10_gap_without_spin_orbit_coupling_eV": 4.28, "spin_orbit_coupling_included": true, "bare_ionisation_energy_eV": 7.03, "bare_electron_affinity_eV": 1.72}, "film": {"formula": "AlAs", "space_group": "F-43m", "lattice_lengths_A": [5.667, 5.667, 5.667], "face": "(110)", "cells_in_the_ending": 1, "outer_planes_before_relaxing": "AlAs, AlAs at 2.0 Å", "on_the_relaxed_bare_face": "each element's outermost atom lies at a depth of 0.0 Å for As and 0.7 Å for Al", "note": "The lattice lengths are the unstrained crystal's, and the bare levels the strained film's.", "hse06_gap_eV": 1.98, "r2scan_rvv10_gap_without_spin_orbit_coupling_eV": 1.76, "spin_orbit_coupling_included": true, "bare_ionisation_energy_eV": 5.86, "bare_electron_affinity_eV": 3.88}, "fit": "2 cells of AlAs(110) on 1 of SrZrO₃(001), with [001] along [100], in 47.8 Å² and 106 atoms; the film is strained by +2.8% and +2.4% in the plane and −1.4% along its normal", "values": {"valence_offset_eV": 3.45, "conduction_offset_eV": 0.13, "work_of_separation_J_per_m2": 1.85, "shortest_distance_across_A": 1.78, "interface_dipole_eV": 2.29, "alignment": "between types I and II, as the two conduction edges are nearly level"}, "standard_errors": {}, "definitions": {"valence_offset_eV": "The film's valence edge less the substrate's.", "conduction_offset_eV": "The film's conduction edge less the substrate's.", "work_of_separation_J_per_m2": "The energy to part the interface into two relaxed slabs, with the film still strained.", "shortest_distance_across_A": "The shortest distance between an atom of the substrate and one of the film.", "interface_dipole_eV": "How far joining raises the film's levels against the substrate's, from where a common vacuum level puts them."}, "search": ["the learned potential PET-MAD, with D3's dispersion, relaxed 32 placings of 2 pairs of endings, and has a work of separation of 1.83 J/m² for this one", "SrZrO₃ ends, before relaxing and in one cell of its face, in O₂, O at 0.8 Å, Sr₂Zr₂ at 1.2 Å, O at 1.6 Å", "AlAs ends, before relaxing and in one cell of its face, in AlAs, AlAs at 2.0 Å"], "other_endings": ["in the same DFT with SrZrO₃ ending in O, O at 0.4 Å, O at 1.2 Å, Sr₂Zr₂ at 1.7 Å (the cut goes through a plane of O₂, and leaves it partly filled, with O), which ranks 0.14 J/m² behind: valence offset +3.45 eV, conduction offset +0.12 eV, dipole +2.28 eV and work of separation 1.85 J/m², with a bare ionisation energy of 7.03 eV for SrZrO₃ and Al–O nearest across (its joined cell's furthest atom, of O, moved 2.97 Å; less sure, for a rearranged joined cell and a rearranged bare slab)"], "bonding": "shortest distance across 1.78 Å (Al–O, the film's atom first); contacts within 1.17 times their covalent radii and 0.7 Å of both atoms' shortest: Al–O 4.2 per nm² at 1.78 Å, As–Sr 4.2 per nm² at 3.01–3.04 Å", "structure": {"cell_A": [[5.826, 0.0, 0.0], [0.0, 8.203, 0.0], [0.0, 0.0, 50.4]], "symbols": "O O O Sr Zr Zr Sr O O O O O O Sr Zr Zr Sr O O O O O O Sr Zr Zr Sr O O O O O O Sr Zr Zr Sr O O O O O O Sr Zr Zr Sr O O O O O O Sr Zr Zr Sr O O O O O O Sr Zr Zr Sr O O O Al As Al As Al As Al As Al As Al As Al As Al As Al As Al As Al As Al As Al As Al As Al As Al As Al As Al As", "substrate_atoms": 70, "positions_from_the_learned_potential_A": [[1.92, 4.05, 6.82], [1.92, 0.05, 6.82], [5.61, 6.15, 7.33], [3.08, 2.05, 7.7], [0.24, 8.16, 7.76], [0.24, 4.15, 7.76], [3.06, 6.16, 7.53], [5.65, 2.05, 7.77], [4.13, 4.29, 8.92], [4.13, 8.01, 8.92], [1.12, 4.35, 9.52], [1.12, 7.95, 9.52], [2.74, 2.05, 10.19], [5.63, 6.15, 10.62], [2.95, 0.01, 10.59], [2.95, 4.09, 10.59], [0.18, 2.05, 10.65], [3.03, 6.15, 11.0], [4.59, 3.79, 11.84], [4.59, 0.31, 11.84], [1.67, 3.79, 12.28], [1.67, 0.31, 12.28], [0.11, 6.15, 13.09], [3.09, 2.05, 13.47], [0.0, 0.0, 13.51], [0.0, 4.1, 13.51], [2.74, 6.15, 13.54], [5.72, 2.05, 13.93], [4.15, 4.41, 14.73], [4.15, 7.89, 14.73], [1.24, 4.41, 15.17], [1.24, 7.89, 15.17], [2.81, 2.05, 15.98], [5.65, 6.15, 16.36], [2.91, 0.0, 16.4], [2.91, 4.1, 16.4], [0.18, 2.05, 16.43], [3.02, 6.15, 16.82], [4.59, 3.79, 17.62], [4.59, 0.31, 17.62], [1.67, 3.79, 18.06], [1.67, 0.31, 18.06], [0.11, 6.15, 18.87], [3.09, 2.05, 19.25], [0.0, 0.0, 19.29], [0.0, 4.1, 19.29], [2.74, 6.15, 19.32], [5.72, 2.05, 19.71], [4.15, 4.41, 20.52], [4.15, 7.89, 20.52], [1.24, 4.35, 20.97], [1.24, 7.96, 20.97], [2.87, 2.05, 21.93], [5.67, 6.16, 22.15], [2.92, 8.18, 22.17], [2.92, 4.13, 22.17], [0.11, 2.06, 22.24], [2.98, 6.15, 22.45], [4.68, 4.0, 23.35], [4.68, 0.1, 23.35], [1.81, 3.99, 23.97], [1.81, 0.1, 23.97], [5.73, 6.15, 24.64], [3.16, 2.04, 24.91], [0.02, 0.01, 25.05], [0.02, 4.11, 25.05], [3.1, 6.14, 24.92], [5.71, 2.05, 24.8], [4.14, 4.11, 26.19], [4.14, 8.14, 26.19], [2.83, 8.14, 42.92], [1.68, 1.98, 43.58], [0.35, 1.98, 41.51], [4.75, 8.14, 41.43], [3.24, 8.14, 39.44], [1.8, 1.99, 39.47], [0.34, 1.99, 37.49], [4.73, 8.14, 37.49], [3.25, 8.14, 35.51], [1.82, 1.99, 35.51], [0.34, 1.99, 33.53], [4.73, 8.14, 33.53], [3.24, 8.14, 31.56], [1.82, 1.99, 31.56], [0.35, 1.99, 29.58], [4.75, 8.14, 29.62], [3.22, 8.15, 27.71], [1.75, 1.98, 27.58], [2.83, 4.04, 42.92], [1.68, 6.08, 43.58], [0.35, 6.08, 41.51], [4.75, 4.03, 41.43], [3.24, 4.04, 39.44], [1.8, 6.09, 39.47], [0.34, 6.09, 37.49], [4.73, 4.04, 37.49], [3.25, 4.04, 35.51], [1.82, 6.09, 35.51], [0.34, 6.09, 33.53], [4.73, 4.04, 33.53], [3.24, 4.04, 31.56], [1.82, 6.09, 31.56], [0.33, 6.09, 29.59], [4.75, 4.04, 29.62], [3.21, 4.06, 27.71], [1.7, 6.09, 27.57]], "relaxed_positions_A": [[1.92, 4.05, 6.82], [1.92, 0.05, 6.82], [5.61, 6.15, 7.33], [3.08, 2.05, 7.7], [0.24, 8.16, 7.76], [0.24, 4.15, 7.76], [3.06, 6.16, 7.53], [5.65, 2.05, 7.77], [4.13, 4.29, 8.92], [4.13, 8.01, 8.92], [1.12, 4.35, 9.52], [1.12, 7.95, 9.52], [2.74, 2.05, 10.19], [5.63, 6.15, 10.62], [2.95, 0.01, 10.59], [2.95, 4.09, 10.59], [0.18, 2.05, 10.65], [3.03, 6.15, 11.0], [4.59, 3.79, 11.84], [4.59, 0.31, 11.84], [1.67, 3.79, 12.28], [1.67, 0.31, 12.28], [0.11, 6.15, 13.09], [3.09, 2.05, 13.47], [0.0, 0.0, 13.51], [0.0, 4.1, 13.51], [2.74, 6.15, 13.54], [5.72, 2.05, 13.93], [4.15, 4.41, 14.73], [4.15, 7.89, 14.73], [1.24, 4.41, 15.17], [1.24, 7.89, 15.17], [2.81, 2.05, 15.98], [5.65, 6.15, 16.36], [2.91, 0.0, 16.4], [2.91, 4.1, 16.4], [0.18, 2.05, 16.43], [3.02, 6.15, 16.82], [4.59, 3.79, 17.62], [4.59, 0.31, 17.62], [1.67, 3.79, 18.06], [1.67, 0.31, 18.06], [0.11, 6.15, 18.87], [3.09, 2.05, 19.25], [0.0, 0.0, 19.29], [0.0, 4.1, 19.29], [2.74, 6.15, 19.32], [5.72, 2.05, 19.71], [4.15, 4.41, 20.52], [4.15, 7.89, 20.52], [1.24, 4.35, 20.96], [1.24, 7.96, 20.96], [2.86, 2.05, 21.91], [5.68, 6.15, 22.15], [2.92, 8.18, 22.18], [2.92, 4.12, 22.17], [0.12, 2.05, 22.24], [2.97, 6.15, 22.44], [4.67, 4.0, 23.35], [4.67, 0.1, 23.35], [1.82, 3.99, 23.97], [1.82, 0.1, 23.97], [5.73, 6.15, 24.64], [3.19, 2.04, 24.91], [0.02, 0.0, 25.06], [0.02, 4.1, 25.06], [3.13, 6.14, 24.92], [5.72, 2.05, 24.8], [4.15, 4.12, 26.2], [4.15, 8.15, 26.2], [2.81, 8.15, 42.95], [1.66, 2.0, 43.6], [0.33, 2.0, 41.54], [4.73, 8.15, 41.45], [3.22, 8.15, 39.47], [1.78, 2.0, 39.5], [0.32, 2.0, 37.51], [4.72, 8.15, 37.51], [3.23, 8.15, 35.53], [1.8, 2.0, 35.53], [0.32, 2.0, 33.56], [4.72, 8.15, 33.56], [3.23, 8.15, 31.59], [1.8, 2.0, 31.57], [0.33, 2.0, 29.58], [4.73, 8.15, 29.62], [3.2, 8.16, 27.71], [1.73, 2.0, 27.57], [2.81, 4.05, 42.95], [1.66, 6.1, 43.6], [0.33, 6.1, 41.54], [4.73, 4.05, 41.45], [3.22, 4.05, 39.47], [1.78, 6.1, 39.5], [0.32, 6.1, 37.51], [4.72, 4.05, 37.51], [3.23, 4.05, 35.53], [1.8, 6.1, 35.53], [0.32, 6.1, 33.56], [4.72, 4.05, 33.56], [3.23, 4.05, 31.59], [1.8, 6.1, 31.57], [0.32, 6.1, 29.6], [4.73, 4.05, 29.62], [3.2, 4.08, 27.71], [1.68, 6.11, 27.56]], "largest_force_eV_per_A": 0.06}, "run_times": ["structure search with the learned potential PET-MAD and D3 (106 atoms): 319 s on 16 vCPUs (AMD EPYC).", "r²SCAN+rVV10 potentials and edges of a bulk crystal in our DFT code, 2 runs (2 to 20 atoms): 4 to 7 s each on 16 vCPUs (AMD EPYC).", "HSE06 band edges of a bulk crystal in our DFT code (20 atoms): 8 s on 60 vCPUs (AMD EPYC).", "HSE06 band edges of a bulk crystal in our DFT code (2 atoms): 6 s on 16 vCPUs (AMD EPYC).", "r²SCAN+rVV10 relaxation of a slab in our DFT code, 5 runs (36 to 106 atoms): 55 to 438 s each on 16 vCPUs (Intel Xeon).", "r²SCAN+rVV10 single point of a slab in our DFT code, 5 runs (36 to 106 atoms): 47 to 307 s each on 16 vCPUs (Intel Xeon)."]}